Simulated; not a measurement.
{"formula": "Sn(AsO4)(OH)", "space_group": "P-1", "property": "orbital make-up of the electronic states", "method": {"name": "r²SCAN, with Löwdin's projections of the states", "program": "our DFT code", "known_error": "In our tests on 61 crystals, our DFT code and VASP agreed within 0.05 eV on a centre and 1 point on a share nine times in ten, but another choice of orbitals often changes a share by 10 to 60% of itself, and typically moves a centre by 0.1 eV, or by 0.3 for an early metal's d and 0.7 for a metal's p."}, "notes": ["Our DFT code projects the states on free atoms' orbitals, made orthogonal by Löwdin's method, and our own script averages over energy, so counts and shares are approximate.", "A shell's centre is the mean energy of the middle 80% of its filled states, over all its element's atoms, and its marks are the means around their 10% and 90% points. Its count includes its share of the bonds, so a formally empty shell has one too.", "What a shell has below the lowest energy that is counted, as in the 2s bands of N, O and F, is left out, so its count can be short.", "Energies are from the valence-band top, and states are counted down to −12 eV, or −17 for Sn 5s and As 4s. A shell may have gaps between its marks, so its centre is a mean and needn't be a level. Weight in a distant band can pull a mark far out, and the centre too.", "The shares of the highest filled and the lowest empty state are means over any states that are degenerate with them. Those within 0.3 eV can differ, since a flatter band nearby can outweigh that state.", "The rest of the states lies in shells that aren't named, such as most elements' outer s, or in no orbital, as between the atoms.", "These states are calculated without spin–orbit coupling, which would split Sn 5p.", "The remaining notes are on the crystal's structure and ground state.", "The gap in r²SCAN is typically 20 to 30% too narrow, by our tests."], "structure": {"cell": {"a": 5.47, "b": 5.487, "c": 7.609, "alpha": 105.29, "beta": 107.97, "gamma": 101.58}, "sites": [["Sn", "1a", 0, 0, 0], ["Sn", "1b", 0, 0, 0.5], ["H", "2i", 0.3116, 0.9364, 0.3057], ["As", "2i", 0.3199, 0.6748, 0.7623], ["O", "2i", 0.0899, 0.6761, 0.866], ["O", "2i", 0.1209, 0.9276, 0.2637], ["O", "2i", 0.2482, 0.3772, 0.5927], ["O", "2i", 0.3276, 0.9044, 0.6481], ["O", "2i", 0.3721, 0.2435, 0.0621]], "relaxed_in": "r²SCAN", "starting_structure": "a guess, made by putting other elements into another crystal's structure, and relaxing or resizing it with learned potentials"}, "values": {"filled_shells": {"Sn 5s": {"electrons_per_atom": 0.6, "centre_eV": -7.18, "lower_mark_eV": -9.1, "upper_mark_eV": -3.8}, "Sn 5p": {"electrons_per_atom": 0.9, "centre_eV": -4.47, "lower_mark_eV": -7.2, "upper_mark_eV": -1.9}, "H 1s": {"electrons_per_atom": 0.3, "centre_eV": -5.84, "lower_mark_eV": -6.9, "upper_mark_eV": -3.9}, "As 4s": {"electrons_per_atom": 0.5, "centre_eV": -8.44, "lower_mark_eV": -9.2, "upper_mark_eV": -6.1}, "As 4p": {"electrons_per_atom": 1.2, "centre_eV": -4.45, "lower_mark_eV": -6.2, "upper_mark_eV": -2.3}, "O 2p": {"electrons_per_atom": 5.0, "centre_eV": -2.32, "lower_mark_eV": -6.3, "upper_mark_eV": -0.5}}, "shares_within_0.3_eV_of_the_valence_band_top_percent": {"O 2p": 98, "the rest": 1}, "shares_within_0.3_eV_of_the_conduction_band_bottom_percent": {"Sn 5s": 35, "O 2p": 21, "As 4s": 17, "H 1s": 5, "Sn 5p": 1, "As 4p": 1, "the rest": 21}, "shares_of_the_highest_filled_state_percent": {"O 2p": 99, "the rest": 1}, "shares_of_the_lowest_empty_state_percent": {"Sn 5s": 36, "O 2p": 20, "As 4s": 17, "H 1s": 5, "the rest": 21}}, "ground_state": {"method": "r²SCAN", "program": "our DFT code", "energy_above_hull_meV_per_atom": 0, "magnetic_order": "none"}, "run_times": {"this_property": ["Our DFT code, r²SCAN single point with density of states (16 atoms, 100 k-points, 968-point k-mesh for the density of states): 31 s on 16 vCPUs (AMD EPYC)."]}}